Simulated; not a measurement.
{"material": "Fm-3m TaC(100) on R-3m Bi₂Te₃(0001)", "family": "metals on semiconductors and insulators", "design": {"substrate": "Bi2Te3", "film": "TaC", "fit": 1}, "method": "One abrupt interface between two stoichiometric slabs in vacuum, at 0 K, with the film strained to the substrate. Indices are on the axes of each space group's standard setting. Each crystal was relaxed beforehand in r²SCAN+rVV10 in VASP. The learned potential PET-MAD ranked its faces and endings, and with D3 chose the arrangement, and but for magnetic metals and some other magnets set the film's thinning and inner displacements and each slab's far face, which DFT holds as they are. r²SCAN+rVV10 in our DFT code (PAW, 480 eV, dipole correction) relaxed up to 6 Å on each side of the interface, and the same atoms of each slab alone, for up to three pairs of endings. The values are those of the pair with the highest work of separation less the cost of its two cuts, which is the potential's less what the bare slabs gain in DFT. Band edges are those of the unstrained bulk crystals in HSE06, plus any spin–orbit shift, lined up by the atoms' potentials in each slab's middle, and followed to the interface along any field there. The spin–orbit shifts of Bi₂Te₃ are HSE06's own, on that build. They're how far the whole zone's edges move, against the mean potential, when the coupling is turned on.", "check_against_measurements": {"summary": "The barriers were compared with published measurements on 249 pairs, whatever face was measured and with a pair's two barriers related by its measured gap, and were 0.45 eV off for electrons and 0.53 for holes (root mean square), with the largest misses on wide gaps. Their differences between two substrates under one metal beat predicting none, though for electrons only narrowly without the gaps of over 5 eV, but those between two metals on one substrate didn't: they were 0.44 eV off against 0.38, though 70% of those measured at 0.2 eV or more had the right sign. The works were compared with those of 62 pairs, mostly from liquid drops on ceramics or glass and then raised by 28% (the median by which the solid metals' calculated surface energies exceed their liquids' measured surface tensions), and were 0.76 J/m² too high on average, most of all on nitrides, SiC and diamond, and their differences were worse than predicting none (1.04 against 0.54 J/m²). The dipole is unchecked. Where two metals' barriers were calculated to differ by 0.65 eV or more, the measured difference was typically a third of that, so a ranking of metals is the calculation's, and may not hold in real contacts. The 25 electron barriers that were calculated at 0.6 eV or less, with 1.5 eV or more for holes, were 0.5 eV too low on average. About a fifth of the library was added after this comparison: most of its magnets, ordered alloys and semimetals, every crystal of over 24 atoms, and those with Pr, Nd or a noble gas. Eleven electron barriers with those metals, seven of them Cr's, were then 0.77 eV off, or 0.43 without Cr on BN, which was 2.2 eV too low. Three more were stopped unfinished.", "properties": {"electron barrier": {"bar": "missed, with an error in a change of substrate of 0.63 eV, against a bar of 0.40 and 1.31 for predicting no change", "least_change_taken_as_resolved": "0.65 eV"}, "hole barrier": {"bar": "missed, with an error in a change of substrate of 0.80 eV, against a bar of 0.40 and 1.71 for predicting no change", "least_change_taken_as_resolved": "0.8 eV"}}, "failed": {"a barrier's change between two metals on one substrate": "an error of 0.44 eV, against a bar of 0.40 and 0.38 for predicting no change", "work of separation": "an error in a change of 1.04 J/m², against a bar of 0.45 and 0.54 for predicting no change"}}, "known_limit": "Against measurements of liquid metals on crystals with a gap, this method's works of separation did worse than predicting no change. They are those of ideal, clean faces, and can be many times the measured ones, above all on diamond, SiC and nitrides. Our DFT code often warns that a k-mesh, which is shifted off Γ, lacks the crystal's symmetry. For 107 bulk crystals with that warning, the HSE06 gaps were within 0.1 eV of VASP's. Its effect on the slabs is untested.", "warnings": ["Nothing tests how far the two crystals would react in time, or whether this interface could be grown. Other faces, endings or oxygen contents can give very different values."], "caution": "Some of these results are doubtful; see the notes after them.", "substrate": {"formula": "Bi2Te3", "space_group": "R-3m", "lattice_lengths_A": [4.393, 4.393, 31.582], "face": "(0001)", "cells_in_the_ending": 1, "outer_planes_before_relaxing": "Te, Bi at 1.7 Å", "on_the_relaxed_bare_face": "each element's outermost atom lies at a depth of 0.0 Å for Te and 1.7 Å for Bi", "hse06_gap_eV": 0.08, "r2scan_rvv10_gap_without_spin_orbit_coupling_eV": 0.72, "spin_orbit_coupling_included": true, "bare_ionisation_energy_eV": 5.3, "bare_electron_affinity_eV": 5.21}, "film": {"formula": "TaC", "space_group": "Fm-3m", "lattice_lengths_A": [4.455, 4.455, 4.455], "face": "(100)", "cells_in_the_ending": 1, "outer_planes_before_relaxing": "TaC, TaC at 2.2 Å", "on_the_relaxed_bare_face": "each element's outermost atom lies at a depth of 0.0 Å for C and 0.2 Å for Ta", "note": "The lattice lengths are the unstrained crystal's, and the bare levels the strained film's.", "bare_work_function_eV": 3.59}, "fit": "5 cells of TaC(100) on 3 of Bi₂Te₃(0001), with [001] along [1-210], in 50.1 Å² and 105 atoms; the film is strained by +2.5% and −1.4% in the plane and +0.1% along its normal", "values": {"electron_barrier_eV": null, "hole_barrier_eV": null, "work_of_separation_J_per_m2": 0.59, "shortest_distance_across_A": 3.07, "interface_dipole_eV": null}, "standard_errors": {"electron_barrier_eV": null, "hole_barrier_eV": null, "interface_dipole_eV": null}, "definitions": {"electron_barrier_eV": "The substrate's conduction edge less the Fermi level.", "hole_barrier_eV": "The Fermi level less the substrate's valence edge.", "work_of_separation_J_per_m2": "The energy to part the interface into two relaxed slabs, with the film still strained.", "shortest_distance_across_A": "The shortest distance between an atom of the substrate and one of the film.", "interface_dipole_eV": "How far joining raises the film's levels against the substrate's, from where a common vacuum level puts them.", "standard_errors": "Rough allowances for tied endings, a field in a slab, charge in r²SCAN's bands or a semimetal's gap on the k-mesh. They aren't statistical, and leave out the method's own error."}, "search": ["the learned potential PET-MAD, with D3's dispersion, relaxed 32 placings, and has a work of separation of 0.62 J/m² for this one", "Bi₂Te₃ ends, before relaxing and in one cell of its face, in Te, Bi at 1.7 Å", "TaC ends, before relaxing and in one cell of its face, in TaC, TaC at 2.2 Å"], "other_endings": [], "bonding": "shortest distance across 3.07 Å (Ta–Te, the film's atom first); contacts within 1.17 times their covalent radii and 0.7 Å of both atoms' shortest: Ta–Te 4.0 per nm² at 3.07–3.18 Å", "structure": {"cell_A": [[4.393, 0.0, 0.0], [-2.197, 11.414, 0.0], [0.0, 0.0, 56.0]], "symbols": "Te Bi Te Bi Te Te Bi Te Bi Te Te Bi Te Bi Te Te Bi Te Bi Te Te Bi Te Bi Te Te Bi Te Bi Te Te Bi Te Bi Te Te Bi Te Bi Te Te Bi Te Bi Te Ta C Ta C Ta C Ta C Ta C Ta C Ta C Ta C Ta C Ta C Ta C Ta C Ta C Ta C Ta C Ta C Ta C Ta C Ta C Ta C Ta C Ta C Ta C Ta C Ta C Ta C Ta C Ta C Ta C Ta C", "substrate_atoms": 45, "positions_from_the_learned_potential_A": [[0.01, 0.0, 6.59], [2.2, 1.27, 8.3], [0.0, 2.54, 10.36], [0.0, 0.0, 12.4], [2.2, 1.27, 14.12], [0.0, 2.54, 17.13], [2.2, 3.8, 18.85], [2.2, 1.27, 20.89], [0.0, 2.54, 22.93], [2.2, 3.8, 24.65], [2.2, 1.27, 27.66], [-0.0, 2.54, 29.38], [2.19, 11.39, 31.49], [2.18, 1.28, 33.48], [-0.01, 2.48, 35.25], [2.2, 3.81, 6.59], [0.01, 5.08, 8.3], [2.2, 6.34, 10.36], [2.2, 3.8, 12.4], [-0.0, 5.07, 14.12], [2.2, 6.34, 17.13], [-0.0, 7.61, 18.85], [-0.0, 5.07, 20.89], [2.2, 6.34, 22.93], [-0.0, 7.61, 24.65], [0.0, 5.07, 27.66], [2.2, 6.34, 29.38], [2.19, 3.8, 31.38], [-0.01, 5.04, 33.4], [2.19, 6.22, 35.13], [0.01, 7.61, 6.59], [2.2, 8.88, 8.3], [0.0, 10.15, 10.36], [0.0, 7.61, 12.4], [2.2, 8.88, 14.12], [0.0, 10.15, 17.13], [2.2, 11.41, 18.85], [2.2, 8.88, 20.89], [0.0, 10.15, 22.93], [2.2, 11.41, 24.65], [2.2, 8.88, 27.66], [-0.0, 10.15, 29.38], [-0.01, 7.64, 31.58], [2.19, 8.9, 33.55], [-0.01, 10.32, 35.28], [-0.03, 4.4, 49.19], [-0.03, 2.12, 49.41], [2.16, 4.4, 47.06], [-0.04, 4.4, 47.13], [-0.03, 4.4, 44.89], [-0.03, 6.68, 44.89], [2.16, 4.41, 42.65], [-0.04, 4.39, 42.69], [-0.03, 4.36, 40.48], [2.16, 4.39, 40.42], [2.17, 4.44, 38.36], [-0.03, 4.44, 38.16], [-0.03, 8.97, 49.19], [-0.03, 6.68, 49.41], [2.16, 8.96, 47.06], [-0.04, 8.96, 47.13], [-0.03, 8.96, 44.89], [-0.03, 11.25, 44.89], [2.16, 9.0, 42.66], [-0.03, 8.96, 42.7], [-0.03, 8.99, 40.52], [2.16, 8.98, 40.45], [2.17, 8.94, 38.4], [-0.03, 8.92, 38.2], [2.17, 6.69, 49.19], [2.17, 4.4, 49.41], [-0.03, 6.68, 47.06], [2.16, 6.68, 47.13], [2.16, 6.68, 44.89], [2.16, 8.96, 44.89], [-0.03, 6.65, 42.66], [2.16, 6.7, 42.71], [2.16, 6.67, 40.54], [-0.03, 6.68, 40.46], [-0.03, 6.69, 38.4], [2.16, 6.7, 38.23], [2.17, 2.12, 49.19], [-0.03, 11.25, 49.41], [-0.03, 2.12, 47.06], [2.16, 2.12, 47.13], [2.16, 2.12, 44.89], [2.16, 4.4, 44.89], [-0.03, 2.11, 42.63], [2.16, 2.12, 42.67], [2.17, 2.08, 40.44], [-0.03, 2.13, 40.37], [-0.03, 2.14, 38.24], [2.17, 2.12, 38.12], [2.17, 11.25, 49.19], [2.17, 8.97, 49.41], [-0.03, 11.25, 47.06], [2.16, 11.25, 47.13], [2.16, 11.25, 44.89], [-0.03, 2.12, 44.89], [-0.03, 11.25, 42.63], [2.16, 11.26, 42.68], [2.16, 11.31, 40.46], [-0.03, 11.23, 40.39], [-0.03, 11.21, 38.28], [2.17, 11.23, 38.13]], "relaxed_positions_A": [[0.01, 0.0, 6.59], [2.2, 1.27, 8.3], [0.0, 2.54, 10.36], [0.0, 0.0, 12.4], [2.2, 1.27, 14.12], [0.0, 2.54, 17.13], [2.2, 3.8, 18.85], [2.2, 1.27, 20.89], [0.0, 2.54, 22.93], [2.2, 3.8, 24.65], [2.2, 1.27, 27.66], [0.0, 2.54, 29.38], [2.2, 11.39, 31.47], [2.2, 1.26, 33.48], [-0.0, 2.5, 35.21], [2.2, 3.81, 6.59], [0.01, 5.08, 8.3], [2.2, 6.34, 10.36], [2.2, 3.8, 12.4], [0.0, 5.07, 14.12], [2.2, 6.34, 17.13], [0.0, 7.61, 18.85], [0.0, 5.07, 20.89], [2.2, 6.34, 22.93], [0.0, 7.61, 24.65], [0.0, 5.07, 27.66], [2.2, 6.34, 29.38], [2.2, 3.81, 31.4], [0.0, 5.07, 33.39], [2.2, 6.25, 35.15], [0.01, 7.61, 6.59], [2.2, 8.88, 8.3], [0.0, 10.15, 10.36], [0.0, 7.61, 12.4], [2.2, 8.88, 14.12], [0.0, 10.15, 17.13], [2.2, 11.41, 18.85], [2.2, 8.88, 20.89], [0.0, 10.15, 22.93], [2.2, 11.41, 24.65], [2.2, 8.88, 27.66], [0.0, 10.15, 29.38], [0.0, 7.64, 31.52], [2.21, 8.9, 33.49], [0.01, 10.27, 35.25], [-0.02, 4.41, 49.2], [-0.02, 2.12, 49.42], [2.17, 4.4, 47.07], [-0.03, 4.4, 47.14], [-0.03, 4.4, 44.9], [-0.03, 6.69, 44.9], [2.17, 4.4, 42.63], [-0.03, 4.4, 42.68], [-0.03, 4.37, 40.46], [2.17, 4.39, 40.42], [2.17, 4.44, 38.33], [-0.02, 4.43, 38.18], [-0.02, 8.97, 49.2], [-0.02, 6.69, 49.42], [2.17, 8.97, 47.07], [-0.03, 8.97, 47.14], [-0.03, 8.97, 44.9], [-0.03, 11.25, 44.9], [2.17, 8.97, 42.64], [-0.03, 8.97, 42.69], [-0.03, 8.99, 40.47], [2.17, 8.98, 40.43], [2.17, 8.94, 38.36], [-0.03, 8.94, 38.21], [2.17, 6.69, 49.2], [2.17, 4.41, 49.42], [-0.03, 6.69, 47.07], [2.17, 6.69, 47.14], [2.17, 6.69, 44.9], [2.17, 8.97, 44.9], [-0.03, 6.69, 42.65], [2.17, 6.69, 42.7], [2.17, 6.68, 40.49], [-0.03, 6.68, 40.44], [-0.03, 6.69, 38.37], [2.17, 6.7, 38.24], [2.17, 2.12, 49.2], [-0.02, 11.25, 49.42], [-0.03, 2.12, 47.07], [2.17, 2.12, 47.14], [2.17, 2.12, 44.9], [2.17, 4.4, 44.9], [-0.03, 2.12, 42.62], [2.17, 2.12, 42.68], [2.17, 2.11, 40.42], [-0.03, 2.12, 40.4], [-0.02, 2.14, 38.26], [2.17, 2.12, 38.16], [2.17, 11.26, 49.2], [2.17, 8.97, 49.42], [-0.03, 11.25, 47.07], [2.17, 11.25, 47.14], [2.17, 11.25, 44.9], [-0.03, 2.12, 44.9], [-0.03, 11.25, 42.63], [2.17, 11.25, 42.68], [2.17, 11.28, 40.44], [-0.03, 11.26, 40.41], [-0.03, 11.22, 38.29], [2.17, 11.24, 38.17]], "largest_force_eV_per_A": 0.05}, "notes_on_the_results": {"warnings": ["Spin–orbit coupling may close or invert Bi₂Te₃'s gap, so its edges may be out by a few tenths of an eV.", "The Fermi level has reached r²SCAN's own conduction band, whose carriers hold it back, so the barriers are less sure. The edges are read just behind the relaxed atoms.", "The comparison with measurements had no search of the whole zone, and took every spin–orbit shift from r²SCAN, so it doesn't test how the edges of Bi₂Te₃ are found here."], "why_null": "Values of electron_barrier_eV, hole_barrier_eV and interface_dipole_eV that aren't known to be sound are left out."}, "run_times": ["structure search with the learned potential PET-MAD and D3 (105 atoms): 131 s on 16 vCPUs (AMD EPYC).", "r²SCAN+rVV10 potentials and edges of a bulk crystal in our DFT code (5 atoms): 7 s on 16 vCPUs (AMD EPYC).", "HSE06 band edges of a bulk crystal in our DFT code (5 atoms): 10 s on 16 vCPUs (AMD EPYC).", "r²SCAN+rVV10 relaxation of a slab in our DFT code, 3 runs (45 to 105 atoms): 24 to 539 s each on 16 vCPUs (AMD EPYC).", "r²SCAN+rVV10 single point of a slab in our DFT code, 3 runs (45 to 105 atoms): 47 to 348 s each on 16 vCPUs (AMD EPYC).", "HSE06 band edges of Bi₂Te₃, at listed points and over the zone, in our DFT code (5 atoms): 14 s on 16 vCPUs (AMD EPYC).", "HSE06 band edges of Bi₂Te₃ over the zone, without and with spin–orbit coupling, each started from r²SCAN, in our DFT code (5 atoms): 174 s on 16 vCPUs (Intel Xeon)."]}